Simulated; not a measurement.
{"formula": "Pd5Si", "space_group": "C2/m", "property": "orbital make-up of the electronic states", "method": {"name": "r²SCAN, with Löwdin's projections of the states", "program": "our DFT code", "known_error": "In our tests on 61 crystals, our DFT code and VASP agreed within 0.05 eV on a centre and 1 point on a share nine times in ten, but another choice of orbitals often changes a share by 10 to 60% of itself, and typically moves a centre by 0.1 eV, or by 0.3 for an early metal's d and 0.7 for a metal's p."}, "notes": ["Our DFT code projects the states on free atoms' orbitals, made orthogonal by Löwdin's method, and our own script averages over energy, so counts and shares are approximate.", "A shell's centre is the mean energy of the middle 80% of its filled states, over all its element's atoms, and its marks are the means around their 10% and 90% points. Its count includes its share of the bonds, so a formally empty shell has one too.", "Energies are from the Fermi level, and states are counted down to −12 eV, or −17 for Si 3p. A shell may have gaps between its marks, so its centre is a mean and needn't be a level. Weight in a distant band can pull a mark far out, and the centre too.", "Densities of states are of both spins, and are converged to about 5%, except beside narrow peaks and in dips. Those at the Fermi level are averaged over about 0.1 eV, so beside a steep edge they take in its tail.", "The rest of the states lies in shells that aren't named, such as most elements' outer s, or in no orbital, as between the atoms. Most metals' empty p shells aren't projected on, so their neighbours' counts and shares take in part of that weight."], "values": {"filled_shells": {"Pd 4d": {"electrons_per_atom": 9.3, "centre_eV": -2.82, "lower_mark_eV": -5.0, "upper_mark_eV": -0.8}, "Si 3p": {"electrons_per_atom": 2.5, "centre_eV": -4.59, "lower_mark_eV": -6.0, "upper_mark_eV": -1.5}}, "states_at_the_fermi_level_per_eV_per_atom": 0.52, "mean_states_per_eV_per_atom_in_ranges_from_the_fermi_level": {"−1.5 to 0 eV": 1.32, "−0.3 to 0 eV": 0.63, "0 to 0.3 eV": 0.46, "0 to 1.5 eV": 0.36}, "shares_at_the_fermi_level_percent": {"Pd 4d": 74, "Si 3p": 9, "the rest": 18}, "states_at_the_fermi_level_per_eV_per_atom_of_its_element": {"Pd 4d": 0.46, "Si 3p": 0.27}}, "structure": {"cell": {"a": 8.913, "b": 4.209, "c": 5.367, "beta": 119.7}, "sites": [["Pd", "2a", 0, 0, 0], ["Pd", "4i", 0.3658, 0, 0.2174], ["Pd", "4i", 0.2986, 0, 0.6733], ["Si", "2c", 0, 0, 0.5]], "relaxed_in": "r²SCAN", "starting_structure": "a guess, made by putting other elements into a known structure and scaling its cell"}, "ground_state": {"method": "r²SCAN", "program": "our DFT code", "energy_above_hull_meV_per_atom": 64, "magnetic_order": "none"}, "notes_on_the_results": {"notes": ["Within 1.5 eV of the Fermi level the density of states, per eV and atom and averaged over about 0.1 eV, is highest (1.85) at −1.20 eV. Within 1.5 eV of the Fermi level it is lowest (0.26) at +1.25 eV.", "The remaining notes are on the crystal's structure and ground state.", "Another structure of this formula, one built by analogy with a form of Pd₅Ge, in space group C2/m too but with its atoms arranged differently, lies 54 meV per atom below the crystal."]}, "run_times": {"this_property": ["Our DFT code, r²SCAN single point with density of states (6 atoms, 800 k-points, 4,536-point k-mesh for the density of states): 28 s on 16 vCPUs (AMD EPYC)."]}}